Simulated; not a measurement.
{"title": "Electromigration barriers: the Ru interstitial in RuAl", "crystal": {"formula": "RuAl", "structure": "CsCl type", "space group": "Pm-3m (221)", "r²SCAN conventional cell's edges in Å, and its angles": [2.983, 2.983, 2.983, 90.0, 90.0, 90.0]}, "method": "Plane-wave PAW DFT in our DFT code, in a periodic cell of 108 sites, at the perfect crystal's lattice at 0 K, with no spin–orbit coupling or zero-point energy. The learned potential PET-MAD proposed the starting structures, and gives none of the values. Structures and vibrations are r²SCAN's, without spin, with 0.25 eV of Gaussian smearing and k-points about 0.25 Å⁻¹ apart. Energies are single points on an interpolated mesh that is three times as fine, extrapolated from 0.15 eV of smearing to none, each with a search for lower electronic and magnetic states at 0.35 Å⁻¹. PBEsol and RPBE take those structures, scaled to their own volumes of the crystal. The smooth cutoff's middle is 450 eV in r²SCAN and 360 eV in the others. Each energy is corrected to zero pressure, by r²SCAN's stress and bulk modulus.", "lab_check": "This method missed its lab check. The main method differed from the measured values of 12 energies of vacancies' formation and migration by 12% on average; 5 elements' activation energies of self-diffusion by 3% on average; 5 elements' diffusion coefficients at high temperatures by a factor of 6.9 on average (all too low); 7 tracers' activation energies in compounds by 27% on average (5 too high); and 4 tracers' diffusion coefficients in compounds by a factor of 110 on average (all too low). Those are in Al, Co, Cu, Mo, MoSi2, Ni2Si, Ni3Al, NiAl, TiAl and W, and we found no firm value for Ru, Rh or Ir. Only the compounds' tracers were outside our limits. Compounds were taken as exactly stoichiometric, though a slight excess of one element can move their energies by more than these misses.", "our_tests": "In r²SCAN, in five or six crystals of high symmetry, cells of over twice the size moved 24 single defects' formation energies by 2% on average (0.13 eV at most), and 10 vacancies' barriers by 2% (0.08 eV). One of those cells' 9 searches for an interstitial missed its lowest form, by 0.2 eV. Denser k-points moved such energies by under 1% on average, and prefactors by up to threefold. A second search, on another potential, repeated 20 of 20 defects' barriers, and VASP's single points differed on 13 by under 1% on average (0.04 eV at most). A search can still miss a lower form or route. ", "about": "As this defect travels it carries 1 Ru atom with it. A migration barrier is the highest saddle of the lowest route found on which the defect advances without end, over the lowest form that has the same atoms, which needn't lie on that route. How much it carries depends on its number too, so the activation energy adds its formation energy, with atoms taken from or given to the bulk. That is an effective energy at 300 °C, with the chemical potentials that the bulk's single defects set at the exact composition. Rates are from classical harmonic transition-state theory, with the forms in equilibrium with each other, and are poor for barriers under about 0.15 eV. All methods use r²SCAN's vibrations of all the free atoms, in which any mode under 1.0 THz counts as that, but for a saddle's unstable one. Diffusion is that of a walk on the listed hops. A hop with no prefactor of its own takes that of r²SCAN's limiting one, and a form with no vibrations of its own takes the entropy of r²SCAN's lowest. The walk's count of parallel paths can be threefold off. The temperatures stand for a working chip, an accelerated test and the hottest step in making its wiring, at zero pressure. The current's force isn't calculated here. Lengths are in Å, volumes in Å³, charges in e and moments in μB. Bader charges are rough, and are left out where the program found their basins unstable.", "search": {"about": "The potential tried the extra atom's hops, alone and in exchange with a neighbour. The defect could have at most two further misplaced atoms or empty sites, within about 5 Å. It sought no saddle over 7 eV. r²SCAN screened the likely hops by single points, and refined the lowest routes by climbing-image elastic bands.", "on the potential": {"forms": 3, "elastic bands": 42}, "in r²SCAN": {"single points": 4, "relaxations": 2, "elastic bands": 1}}, "effective formation energy of its lowest form, eV": {"r²SCAN": 5.21, "PBEsol": 5.49, "RPBE": 5.0, "spread": "0.50 eV, or 9% of their mean size"}, "supercell": [[8.9491, 8.9491, 0.0], [8.9491, 0.0, 8.9491], [8.9491, -8.9491, 0.0]], "perfect crystal, in r²SCAN": {"Al": {"mean Bader charge": 2.12, "mean Bader volume": 4.7}, "Ru": {"mean Bader charge": -2.12, "mean Bader volume": 21.8}}, "forms, with energies over each method's lowest": [{"form": 1, "energy, eV": {"r²SCAN": 0.0, "PBEsol": 0.0, "RPBE": 0.0}, "in r²SCAN": {"parts": [{"part": "Ru interstitial", "neighbours": {"Ru": "1 at 2.24, 1 at 2.29", "Al": "4 at 2.43"}, "Bader charge": -1.39, "Bader volume": 18.7}], "dumbbell": "Ru and Ru share Ru's site, 2.24 Å apart along about ⟨010⟩.", "other atoms far off any site, with that distance": [["Ru", 1.12]], "structure": {"elements, in order": "Al54Ru55", "positions": [[4.4746, -1.4916, 1.5032], [4.4593, 1.5078, 1.5154], [13.4084, -7.4413, 4.45], [13.4084, -4.4909, 1.5155], [7.2585, -4.3874, 1.2918], [7.3444, -1.4383, 1.378], [7.3444, -1.4383, 4.5875], [7.4637, 1.4956, 1.4973], [7.4637, 1.4956, 4.468], [16.4309, -7.4413, 7.4725], [7.4639, 4.4704, 1.4974], [16.413, -4.4787, 4.468], [16.2936, -1.5447, 1.378], [10.6399, -4.3875, 1.292], [10.6398, -4.3875, 4.6734], [10.5539, -1.4383, 1.3779], [10.5539, -1.4382, 4.5875], [10.4286, -1.4915, 7.4572], [10.4345, 1.4956, 1.4973], [10.4345, 1.4956, 4.468], [10.4164, 1.5078, 7.4725], [10.4345, 4.4704, 1.4974], [10.4345, 4.4705, 4.468], [19.3656, -4.4909, 7.4725], [10.5538, 7.4044, 1.3781], [19.5029, -1.5448, 4.5874], [13.4084, -4.4909, 4.4499], [13.4236, -4.5008, 7.4573], [13.4237, -1.4915, 1.5032], [13.4237, -1.4915, 4.4622], [13.4237, -1.4915, 7.4572], [13.439, 1.5078, 1.5155], [13.439, 1.5078, 4.4499], [13.4238, 1.5178, 7.4573], [13.439, 4.4582, 1.5154], [13.439, 4.4582, 4.45], [13.4237, 4.4482, 7.4572], [13.4237, 7.4575, 4.4622], [22.3727, -1.4915, 7.4573], [16.4309, -4.4909, 7.4725], [16.2935, -1.5448, 4.5874], [16.4187, -1.4916, 7.4572], [16.2074, 1.4044, 1.2919], [16.2076, 1.4043, 4.6734], [16.4309, 1.5078, 7.442], [16.2076, 4.5617, 4.6736], [16.431, 4.4582, 7.442], [16.4188, 7.4576, 7.4573], [19.3778, -1.4915, 7.4573], [19.5887, 1.4043, 4.6733], [19.3656, 1.5077, 7.442], [19.3655, 4.4582, 7.442], [22.3728, 1.5177, 7.4572], [10.6398, -7.5447, 1.2919], [0.0, -0.0219, 0.0189], [3.0028, -3.0255, -0.0201], [3.0421, -0.034, -0.0594], [2.9638, -0.0218, 2.9827], [3.0278, 2.983, -0.045], [5.9214, -5.9661, -0.0451], [5.907, -2.9491, -0.0594], [5.9855, -2.9613, 2.9827], [5.9463, 0.0424, -0.0201], [5.9542, 0.0219, 2.9827], [5.9463, 0.0425, 5.9855], [5.9771, 2.9831, 0.0106], [5.9519, 2.9829, 2.9827], [5.9463, 5.9235, -0.0201], [8.9492, -5.966, 0.1817], [8.949, -4.8457, 2.9827], [8.9492, -2.9613, 0.0189], [8.9493, -2.5516, 2.9827], [8.9492, -2.9612, 5.9465], [8.9491, 0.0219, -0.0122], [8.9491, -0.0696, 2.9826], [8.9491, 0.0219, 5.9776], [8.9491, 2.983, -0.0146], [8.9491, 2.9829, 2.9827], [8.9491, 2.983, 5.98], [8.9492, 5.9441, -0.0122], [8.9491, 6.0359, 2.9826], [11.75, -5.966, 2.9827], [11.9768, -5.9661, 6.0104], [11.9913, -2.9491, -0.0594], [11.9129, -2.9612, 2.9827], [11.9913, -2.9491, 6.0248], [11.952, 0.0425, -0.0201], [11.944, 0.0219, 2.9827], [11.952, 0.0426, 5.9855], [11.9212, 2.9829, 0.0106], [11.9464, 2.9831, 2.9827], [11.9212, 2.9829, 5.9548], [11.9441, 5.9441, 2.9827], [11.952, 5.9236, 5.9856], [14.9261, -5.9661, 5.9548], [14.9033, -3.005, 2.9827], [14.8954, -3.0256, 5.9855], [14.8561, -0.034, -0.0594], [14.9344, -0.0219, 2.9827], [14.8561, -0.034, 6.0248], [15.0974, 2.9831, 2.9827], [14.8705, 2.983, 6.0104], [14.8561, 6.0, 6.0249], [17.8983, -3.005, 5.9777], [17.8983, -0.4311, 2.9828], [17.8982, -0.0219, 5.9466], [17.8982, 2.983, 5.7838], [20.9403, -0.034, 6.0247], [8.9491, -7.0861, 2.9825]]}}}], "hops, with energies likewise": [{"hop": 1, "from form": 1, "to form": 1, "moves": ["Ru goes 0.74 Å along about ⟨010⟩", "Ru goes 0.69 Å along about ⟨010⟩, from off the sites to Ru's site", "Ru goes 0.69 Å along about ⟨010⟩, from Ru's site to off the sites"], "saddle, eV": {"r²SCAN": 0.13, "PBEsol": 0.11, "RPBE": 0.09}, "r²SCAN Vineyard prefactor from form 1, THz": 5.6}], "directions": {"in any direction": {"the hops in one period of r²SCAN's route, each in some orientation and sense": [1], "limiting hop": {"r²SCAN": 1, "PBEsol": 1, "RPBE": 1}, "migration barrier, eV": {"r²SCAN": 0.13, "PBEsol": 0.11, "RPBE": 0.09, "spread": "0.03 eV, or 31% of their mean size"}, "activation energy, with its formation, eV": {"r²SCAN": 5.34, "PBEsol": 5.6, "RPBE": 5.09, "spread": "0.51 eV, or 10% of their mean size"}, "r²SCAN migration volume": 0.1, "rates": {"r²SCAN unstable mode, i THz": 1.2, "r²SCAN Vineyard prefactor from form 1, in the fixed cell, THz": 5.6, "prefactor with thermal expansion, as used, THz": 5.9, "log10 of the passages over one such saddle each way, per second, over the number of defects in the lowest form": {"100 °C": {"r²SCAN": 11.1, "PBEsol": 11.3, "RPBE": 11.5, "spread": 0.4}, "300 °C": {"r²SCAN": 11.7, "PBEsol": 11.8, "RPBE": 11.9, "spread": 0.2}, "400 °C": {"r²SCAN": 11.8, "PBEsol": 12.0, "RPBE": 12.1, "spread": 0.3}}}, "log10 of the defect's own diffusion coefficient at 300 °C, in cm²/s": {"r²SCAN": -3.9, "PBEsol": -3.7, "RPBE": -3.6}, "limiting saddle, in r²SCAN": {"moving atoms": [{"element": "Ru", "off the straight line": 0.0, "neighbours": {"Ru": "2 at 2.26", "Al": "4 at 2.42"}, "Bader charge": -1.45, "Bader volume": 19.2}, {"element": "Ru", "off the straight line": 0.0, "neighbours": {"Ru": "1 at 2.26, 1 at 2.32", "Al": "4 at 2.47"}, "Bader charge": -1.32, "Bader volume": 18.6}, {"element": "Ru", "off the straight line": 0.0, "neighbours": {"Ru": "1 at 2.26, 1 at 2.32", "Al": "4 at 2.47"}, "Bader charge": -1.32, "Bader volume": 18.6}], "structure": {"elements, in order": "Al54Ru55", "positions": [[4.4839, -1.5044, 1.5091], [4.4652, 1.5043, 1.5091], [13.4143, -7.4448, 4.4564], [13.408, -4.4746, 1.5156], [7.2391, -4.4746, 1.2726], [7.2989, -1.4056, 1.3325], [7.2989, -1.4057, 4.6329], [7.4221, 1.5193, 1.4557], [7.4221, 1.5194, 4.5098], [16.4246, -7.4448, 7.4666], [7.4717, 4.4745, 1.5053], [16.4208, -4.4746, 4.4602], [16.3712, -1.5194, 1.4556], [10.6592, -4.4745, 1.2726], [10.6591, -4.4746, 4.6927], [10.5994, -1.4056, 1.3325], [10.5993, -1.4056, 4.6329], [10.4228, -1.5044, 7.4479], [10.4761, 1.5193, 1.4557], [10.4762, 1.5193, 4.5097], [10.4228, 1.5043, 7.4666], [10.4266, 4.4745, 1.5053], [10.4266, 4.4745, 4.4601], [19.3653, -4.4746, 7.4729], [10.4762, 7.4297, 1.4557], [19.4253, -1.5194, 4.5098], [13.4079, -4.4746, 4.4498], [13.4237, -4.4746, 7.4573], [13.4143, -1.5044, 1.509], [13.4143, -1.5044, 4.4563], [13.4237, -1.502, 7.4572], [13.4331, 1.5043, 1.5091], [13.4331, 1.5043, 4.4563], [13.4237, 1.502, 7.4572], [13.4394, 4.4745, 1.5156], [13.4394, 4.4745, 4.4498], [13.4237, 4.4745, 7.4572], [13.433, 7.4447, 4.4563], [22.3728, -1.502, 7.4573], [16.4312, -4.4746, 7.4729], [16.3712, -1.5194, 4.5098], [16.4246, -1.5044, 7.4666], [16.2481, 1.4056, 1.3325], [16.2481, 1.4055, 4.6329], [16.4246, 1.5043, 7.4479], [16.1883, 4.4745, 4.6927], [16.4312, 4.4745, 7.4415], [16.4246, 7.4447, 7.4479], [19.3719, -1.5044, 7.4666], [19.5484, 1.4056, 4.6329], [19.3719, 1.5043, 7.4479], [19.3653, 4.4745, 7.4415], [22.3728, 1.502, 7.4572], [10.5993, -7.5435, 1.3325], [0.0, -0.0281, -0.0105], [2.9815, -3.0027, 0.0012], [3.0224, -0.0447, -0.0397], [2.9932, -0.0281, 2.9827], [3.0381, 2.9612, -0.0554], [5.9111, -5.9879, -0.0554], [5.911, -2.9613, -0.0554], [6.0705, -2.9686, 2.9827], [5.9268, 0.0446, -0.0397], [5.956, 0.028, 2.9827], [5.9268, 0.0446, 6.0051], [5.9676, 3.0027, 0.0012], [5.9512, 2.9947, 2.9827], [5.9676, 5.9463, 0.0012], [8.9491, -5.9806, 0.1041], [8.9491, -4.4746, 2.9825], [8.9491, -2.9686, 0.1041], [8.9492, -2.2127, 2.9827], [8.9491, -2.9686, 5.8613], [8.9491, 0.028, -0.0105], [8.9491, 0.1072, 2.9828], [8.9491, 0.028, 5.9759], [8.9491, 2.9947, -0.0152], [8.9491, 2.9488, 2.9827], [8.9492, 2.9947, 5.9806], [8.9492, 5.9544, -0.0152], [8.9491, 6.0002, 2.9827], [11.8278, -5.9806, 2.9827], [11.9872, -5.9879, 6.0207], [11.9872, -2.9613, -0.0554], [11.8277, -2.9686, 2.9827], [11.9872, -2.9613, 6.0208], [11.9715, 0.0446, -0.0397], [11.9423, 0.028, 2.9827], [11.9715, 0.0446, 6.0051], [11.9306, 3.0027, 0.0012], [11.9471, 2.9947, 2.9827], [11.9306, 3.0027, 5.9642], [11.9471, 5.9543, 2.9827], [11.9307, 5.9464, 5.9642], [14.9167, -5.9464, 5.9642], [14.9003, -2.9948, 2.9827], [14.9167, -3.0028, 5.9642], [14.8759, -0.0447, -0.0397], [14.9051, -0.0281, 2.9827], [14.8759, -0.0447, 6.0051], [15.0196, 2.9685, 2.9827], [14.8602, 2.9612, 6.0207], [14.8602, 5.9878, 6.0208], [17.8982, -2.9948, 5.9806], [17.8982, -0.1073, 2.9827], [17.8982, -0.0281, 5.9759], [17.8982, 2.9685, 5.8614], [20.9206, -0.0447, 6.0051], [8.9492, -6.7364, 2.9827]]}}}}, "for reference, copper's vacancy, calculated alike": {"migration barrier, eV": {"r²SCAN": 0.81, "PBEsol": 0.82, "RPBE": 0.69}, "activation energy, with its formation, eV": {"r²SCAN": 1.96, "PBEsol": 2.07, "RPBE": 1.68}}, "doubts": ["Some of these results are doubtful; see the notes after them."], "notes_on_the_results": {"doubts": ["In crystals of this type an interstitial's barrier can depend strongly on the cell's size and shape.", "Among the single defects, which set the chemical potentials: The search found other magnetic states, lower by up to 0.48 eV in r²SCAN, 0.15 eV in PBEsol and 0.24 eV in RPBE. Their energies are used, but their structures weren't relaxed again. r²SCAN tends to overstate metals' magnetism."]}, "run_times": ["r²SCAN relaxation of the crystal, and its stresses in each functional, in our DFT code (2 atoms): 25 s on 16 vCPUs (AMD EPYC).", "r²SCAN relaxation in our DFT code (108 atoms): 8 s on 16 vCPUs (AMD EPYC).", "r²SCAN single point, with a search for lower electronic states, in our DFT code, 3 runs (108 to 109 atoms): 33 to 59 s each on one H200.", "PBEsol single point, with a search for lower electronic states, in our DFT code, 3 runs (108 to 109 atoms): 12 to 16 s each on one H200.", "RPBE single point, with a search for lower electronic states, in our DFT code, 3 runs (108 to 109 atoms): 16 to 30 s each on one H200.", "r²SCAN vibrations in our DFT code, 4 runs (108 to 109 atoms): 10 to 58 s each on one H200.", "search for forms and paths on a learned potential (109 atoms): 758 s on 16 vCPUs (AMD EPYC).", "r²SCAN single points on proposed structures in our DFT code (109 atoms): 74 s on 16 vCPUs (AMD EPYC).", "r²SCAN relaxation in our DFT code, 2 runs (109 atoms): 9 s each on one H200.", "r²SCAN climbing-image elastic band in our DFT code (109 atoms): 18 s on one H200."]}